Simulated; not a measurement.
{"series": "Core-level shifts of the host's atoms around a guest on a site of O next to La on a site of Al in α-Al₂O₃", "what_changes": "the guest and the charge, and with them at times the shape or the kind of site", "about": "These values are gathered from the members' own records, and the series may have further members that aren't given here. A pair of members is compared in the methods that have both. The methods disagree on it if two put it in opposite orders, each by more than any stated margin, and it's otherwise too close to tell if one is within that margin. Signs are counted likewise. A percentage is null where the mean size is within the margin. Agreement between methods doesn't show that they're right.", "quantities": [{"quantity": "the Al 2p shift of the defect's own Al, or else of the one whose bonds it changes most, or if our count of bonds finds none, of the one within 5.5 Å that has the largest initial-state shift, against its own site in the perfect crystal (or, if it's on none, the mean of the sites), in eV", "methods_and_checks": ["Each is a ΔSCF shift in VASP, with a whole core hole, on r²SCAN's structure in a cell of 190 sites, and is positive for a higher binding energy. A small v is a vacancy. This method missed its lab check: r²SCAN's shifts of hosts' atoms were a mean 56% off those measured for the same bonds at surfaces, at interfaces and in films, mostly too large at charged defects and too small at neutral ones, and its shifts of guests were 89% off. That of Si–H in silicon had the wrong sign, and no metal's line was checked. In our tests on a few gas molecules, the frozen core of this PAW file for Al put two Al 2p shifts a mean 0.15 eV (12%) off all-electron ΔSCF's in PySCF."], "members": [{"member": "C_O–La_Al(0)", "note": "The Al is on or near a site of its own, 1.9 Å from the nearest part of the defect, and has 4 O at 1.76 to 2.19 Å and 1 C at 1.91 Å. Another Al's initial-state shift in r²SCAN is the other way, +0.45 eV against this one's -0.65.", "r²SCAN": -0.84, "HSE06": -0.81, "PBEsol": -0.78}, {"member": "Cl_O–La_Al(+1)", "note": "The Al is on or near a site of its own, 2.1 Å from the nearest part of the defect, and has 5 O at 1.78 to 2.01 Å and 1 Cl at 2.14 Å.", "r²SCAN": 0.37, "HSE06": 0.37, "PBEsol": 0.35}, {"member": "F_O–La_Al(+1)", "note": "The Al is on or near a site of its own, 2.0 Å from the nearest part of the defect, and has 5 O at 1.80 to 1.95 Å and 1 F at 2.00 Å.", "r²SCAN": 0.74, "HSE06": 0.74, "PBEsol": 0.71}, {"member": "F_O–La_Al(-1)", "note": "The Al is on or near a site of its own, 1.8 Å from the nearest part of the defect, and has 1 F at 1.81 Å and 5 O at 1.86 to 2.04 Å.", "r²SCAN": -0.74, "HSE06": -0.7, "PBEsol": -0.73}], "agreement": {"margin": 0.1, "all methods": {"on_each_member's_sign": {"agree": 4, "disagree": 0}, "on_each_pair's_order": {"agree": 5, "disagree": 0, "too_close_to_tell": 1}}, "HSE06 against r²SCAN": {"on_each_member's_sign": {"agree": 4, "disagree": 0}, "on_each_pair's_order": {"agree": 5, "disagree": 0, "too_close_to_tell": 1}, "mean_difference": 0.0175, "mean_absolute_difference_as_percent_of_the_mean_size": 2.6, "mean_absolute_difference_in_changes_between_members_as_percent_of_their_mean_size": 2.6}, "PBEsol against r²SCAN": {"on_each_member's_sign": {"agree": 4, "disagree": 0}, "on_each_pair's_order": {"agree": 5, "disagree": 0, "too_close_to_tell": 1}, "mean_difference": 0.005, "mean_absolute_difference_as_percent_of_the_mean_size": 4.5, "mean_absolute_difference_in_changes_between_members_as_percent_of_their_mean_size": 5.1}}}, {"quantity": "the O 1s shift of any O that is bonded to H, or else of the defect's own O, or else of the one whose bonds it changes most, or if our count of bonds finds none, of the one within 5.5 Å that has the largest initial-state shift, against its own site in the perfect crystal (or, if it's on none, the mean of the sites), in eV", "methods_and_checks": ["Each is a ΔSCF shift in VASP, with a whole core hole, on r²SCAN's structure in a cell of 190 sites, and is positive for a higher binding energy. A small v is a vacancy. This method missed its lab check: r²SCAN's shifts of hosts' atoms were a mean 56% off those measured for the same bonds at surfaces, at interfaces and in films, mostly too large at charged defects and too small at neutral ones, and its shifts of guests were 89% off. That of Si–H in silicon had the wrong sign, and no metal's line was checked."], "members": [{"member": "C_O–La_Al(0)", "note": "The O is on or near a site of its own, 1.7 Å from the nearest part of the defect, and has 1 C at 1.71 Å and 4 Al at 1.83 to 2.20 Å. Another O's initial-state shift in r²SCAN is the other way, -0.62 eV against this one's +1.16.", "r²SCAN": 0.33, "HSE06": 0.37, "PBEsol": 0.4}, {"member": "Cl_O–La_Al(+1)", "note": "The O is on or near a site of its own, 2.7 Å from the nearest part of the defect, and has 4 Al at 1.89 to 2.13 Å and 1 La at 2.68 Å.", "r²SCAN": 0.38, "HSE06": 0.4, "PBEsol": 0.37}, {"member": "F_O–La_Al(+1)", "note": "The O is on or near a site of its own, 2.5 Å from the nearest part of the defect, and has 3 Al at 1.84 to 1.92 Å and 1 La at 2.47 Å.", "r²SCAN": -0.05, "HSE06": -0.03, "PBEsol": -0.04}, {"member": "F_O–La_Al(-1)", "note": "The O is on or near a site of its own, 2.2 Å from the nearest part of the defect, and has 3 Al at 1.83 to 1.86 Å, 1 F at 2.22 Å and 1 La at 2.59 Å.", "r²SCAN": -1.33, "HSE06": -1.3, "PBEsol": -1.26}], "agreement": {"margin": 0.1, "all methods": {"on_each_member's_sign": {"agree": 3, "disagree": 0, "too_close_to_tell": 1}, "on_each_pair's_order": {"agree": 5, "disagree": 0, "too_close_to_tell": 1}}, "HSE06 against r²SCAN": {"on_each_member's_sign": {"agree": 3, "disagree": 0, "too_close_to_tell": 1}, "on_each_pair's_order": {"agree": 5, "disagree": 0, "too_close_to_tell": 1}, "mean_difference": 0.0275, "mean_absolute_difference_as_percent_of_the_mean_size": 5.3, "mean_absolute_difference_in_changes_between_members_as_percent_of_their_mean_size": 1.3}, "PBEsol against r²SCAN": {"on_each_member's_sign": {"agree": 3, "disagree": 0, "too_close_to_tell": 1}, "on_each_pair's_order": {"agree": 5, "disagree": 0, "too_close_to_tell": 1}, "mean_difference": 0.035, "mean_absolute_difference_as_percent_of_the_mean_size": 7.7, "mean_absolute_difference_in_changes_between_members_as_percent_of_their_mean_size": 5.4}}}]}